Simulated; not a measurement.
{"material": "amorphous Ge₃₉Si₁₅Se₄₆", "family": "chalcogenide glasses", "design": {"Ge": 39, "As": 0, "Sb": 0, "Si": 15, "Ga": 0, "chalcogens": {"Se": 100}}, "nominal_atomic_percent": {"Ge": 39, "Si": 15, "Se": 46.0}, "method": "One small cell of this glass, which a learned potential quenched from the melt. r²SCAN-D3 in the DFT code relaxed the atoms without spin, in a cell whose volume the potential had set, and HSE06 was run on the result. A gap lies between a cell's highest filled and lowest empty levels at Γ. The gap without tail states leaves about four orbitals per hundred atoms out of each band. The formation energy is from the elements' crystals, with no correction. The quench is many orders of magnitude faster than any real melt's, and the glass has no hydrogen or pores, so a deposited film may be denser or lighter. This composition may crystallise or unmix when it is really melted. In tests r²SCAN-D3 lowered the potential's resting cells by 20 to 75 meV/atom, so the potential's structures are approximate.", "check_against_measurements": "None of these values has been checked against measurements.", "atoms_in_the_cell": {"Ge": 31, "Se": 37, "Si": 12}, "shows_crystalline_order": false, "formation_energy_ev_per_atom": -0.141, "r2scan_gap_ev": 0.471, "r2scan_gap_without_tail_states_ev": 1.443, "hse06_gap_ev": 0.746, "hse06_gap_without_tail_states_ev": 1.828, "relaxation": {"converged": true, "steps": 24, "energy_change_ev": -2.04, "largest_force_left_ev_per_angstrom": 0.021}, "structure_from_the_learned_potential": {"cubic_cell_side_angstrom": 12.974, "positions_angstrom": {"Ge": [[12.234, 8.9, 6.363], [9.382, 3.879, 10.469], [12.925, 11.3, 9.885], [1.746, 6.614, 0.566], [3.08, 5.202, 3.958], [11.69, 7.343, 10.321], [1.439, 0.375, 4.944], [2.642, 7.784, 11.547], [8.829, 8.996, 12.962], [8.83, 8.686, 7.569], [11.518, 1.849, 8.071], [7.656, 11.213, 5.024], [8.747, 0.319, 6.049], [12.962, 3.414, 4.814], [5.063, 7.512, 11.14], [4.025, 10.722, 3.859], [6.314, 9.192, 7.944], [11.26, 3.91, 6.681], [6.555, 9.431, 11.778], [9.888, 6.785, 4.537], [5.402, 10.627, 6.05], [2.925, 12.774, 2.973], [11.15, 12.94, 6.496], [7.886, 1.017, 8.252], [1.868, 10.162, 12.171], [4.836, 2.199, 0.68], [5.776, 5.176, 11.662], [1.219, 7.115, 9.608], [8.174, 5.102, 12.208], [3.128, 7.311, 2.545], [2.169, 12.433, 0.533]], "Se": [[10.977, 7.285, 7.869], [0.053, 0.571, 0.301], [11.655, 4.745, 10.844], [12.349, 7.19, 0.776], [1.52, 11.712, 6.715], [0.439, 1.82, 9.595], [8.449, 4.869, 8.464], [1.639, 5.024, 8.453], [1.673, 8.474, 7.59], [5.192, 3.392, 9.701], [1.209, 4.252, 0.418], [6.898, 1.609, 12.543], [10.751, 3.762, 1.59], [9.354, 10.596, 9.085], [4.559, 4.579, 0.64], [7.639, 6.28, 5.428], [9.455, 9.447, 5.344], [4.753, 12.597, 7.366], [7.239, 3.752, 2.673], [3.35, 1.256, 11.968], [5.182, 7.284, 8.743], [5.889, 3.182, 6.048], [12.351, 9.908, 11.743], [8.936, 7.242, 11.28], [5.048, 10.92, 0.049], [8.909, 7.185, 2.221], [0.739, 5.987, 4.809], [12.104, 0.504, 4.312], [9.508, 2.792, 5.225], [2.194, 9.192, 3.698], [4.132, 6.328, 5.851], [1.951, 2.498, 5.939], [2.331, 11.148, 10.038], [4.723, 1.398, 2.901], [10.171, 0.414, 11.462], [5.449, 7.779, 1.995], [7.579, 11.05, 2.607]], "Si": [[2.036, 6.385, 6.688], [12.442, 0.369, 11.066], [12.359, 11.133, 7.496], [6.923, 3.187, 8.087], [9.701, 1.653, 9.634], [6.138, 12.705, 9.199], [12.058, 5.009, 0.191], [7.103, 10.616, 9.717], [7.647, 4.091, 4.894], [5.422, 1.33, 10.827], [8.819, 5.013, 1.551], [5.558, 10.069, 2.126]]}}, "structure_relaxed_by_dft": {"cubic_cell_side_angstrom": 12.974, "positions_angstrom": {"Ge": [[12.391, 8.952, 6.354], [9.103, 3.8, 10.67], [0.024, 11.564, 9.737], [1.737, 6.726, 0.442], [3.116, 5.015, 3.907], [11.501, 7.435, 10.476], [1.534, 0.486, 4.924], [2.741, 7.779, 11.444], [9.068, 8.937, 12.898], [8.922, 8.809, 7.673], [11.389, 1.914, 8.325], [7.718, 11.206, 5.079], [8.71, 0.594, 5.792], [0.186, 3.399, 6.008], [5.197, 7.47, 11.312], [4.02, 10.514, 3.916], [6.365, 8.994, 8.067], [11.051, 4.223, 7.374], [6.648, 9.395, 11.999], [9.855, 7.028, 4.648], [5.567, 10.404, 6.072], [3.006, 12.618, 2.96], [11.083, 0.132, 6.609], [7.969, 0.844, 8.26], [1.928, 10.116, 11.781], [4.744, 2.148, 0.572], [5.408, 4.958, 11.458], [1.057, 7.144, 9.662], [7.776, 5.218, 12.213], [3.066, 7.175, 2.555], [2.26, 12.098, 0.452]], "Se": [[10.914, 7.437, 7.829], [0.219, 0.41, 0.37], [11.401, 4.737, 10.766], [12.305, 7.288, 0.496], [1.581, 11.568, 6.367], [0.379, 2.013, 9.738], [8.139, 4.716, 8.607], [1.756, 5.056, 8.525], [1.644, 8.428, 7.578], [4.715, 2.745, 9.077], [1.213, 4.354, 0.153], [6.728, 1.585, 12.296], [10.729, 3.929, 1.507], [9.349, 10.572, 9.301], [4.514, 4.457, 0.738], [7.613, 6.545, 5.461], [9.51, 9.544, 5.391], [4.819, 12.373, 7.266], [7.356, 3.948, 2.758], [3.265, 1.049, 11.91], [5.159, 7.193, 8.856], [6.092, 3.182, 5.875], [12.492, 9.919, 11.44], [8.649, 7.235, 11.132], [5.123, 10.969, 0.168], [9.005, 7.377, 2.028], [0.76, 5.684, 4.857], [12.238, 1.203, 4.628], [9.948, 3.538, 5.219], [2.103, 9.171, 3.501], [4.126, 6.354, 5.77], [2.392, 2.418, 6.063], [2.443, 11.348, 9.789], [4.656, 1.386, 2.807], [10.252, 0.401, 11.676], [5.407, 7.642, 1.996], [7.555, 10.962, 2.671]], "Si": [[2.101, 6.337, 6.672], [12.491, 0.432, 11.133], [12.472, 11.247, 7.339], [6.794, 2.902, 8.035], [9.601, 1.579, 9.842], [6.201, 12.486, 9.104], [12.036, 5.058, 0.036], [7.089, 10.459, 9.848], [7.841, 4.36, 4.961], [5.271, 1.077, 10.583], [8.781, 5.183, 1.436], [5.555, 9.939, 2.187]]}}, "run_times": ["a learned potential's quench at 0.5 K/ps in LAMMPS, 4 melts to a run, 4 runs (400 atoms): 6,119 to 7,735 s each on 4 vCPUs (AMD EPYC).", "a learned potential's quench of 6 small cells in LAMMPS (80 atoms): 310 s on 4 vCPUs (AMD EPYC).", "r²SCAN-D3 relaxation, 6 runs (79 to 81 atoms): 76 to 370 s each on 16 vCPUs (AMD EPYC, Intel Xeon).", "r²SCAN-D3 single point, 6 runs (79 to 81 atoms): 8 to 23 s each on 16 vCPUs (AMD EPYC, Intel Xeon).", "HSE06 single point, 6 runs (79 to 81 atoms): 19 to 39 s each on 16 vCPUs (AMD EPYC, Intel Xeon)."]}